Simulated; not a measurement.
{"material": "Pm-3m ScAl₃(100) on C2/c LaNbO₄(010)", "family": "metals on semiconductors and insulators", "design": {"substrate": "LaNbO4", "film": "ScAl3", "fit": 1}, "method": "One abrupt interface between two stoichiometric slabs in vacuum, at 0 K, with the film strained to the substrate. Indices are on the axes of each space group's standard setting. Each crystal was relaxed beforehand in r²SCAN+rVV10 in VASP. The learned potential PET-MAD ranked its faces and endings, and with D3 chose the arrangement, and but for magnetic metals and some other magnets set the film's thinning and inner displacements and each slab's far face, which DFT holds as they are. r²SCAN+rVV10 in our DFT code (PAW, 480 eV, dipole correction) relaxed up to 6 Å on each side of the interface, and the same atoms of each slab alone, for up to three pairs of endings. The values are those of the pair with the highest work of separation less the cost of its two cuts, which is the potential's less what the bare slabs gain in DFT. Band edges are those of the unstrained bulk crystals in HSE06, plus any spin–orbit shift from r²SCAN in VASP, lined up by the atoms' potentials in each slab's middle, and followed to the interface along any field there.", "check_against_measurements": {"summary": "The barriers were compared with published measurements on 249 pairs, whatever face was measured and with a pair's two barriers related by its measured gap, and were 0.45 eV off for electrons and 0.53 for holes (root mean square), with the largest misses on wide gaps. Their differences between two substrates under one metal beat predicting none, though for electrons only narrowly without the gaps of over 5 eV, but those between two metals on one substrate didn't: they were 0.44 eV off against 0.38, though 70% of those measured at 0.2 eV or more had the right sign. The works were compared with those of 62 pairs, mostly from liquid drops on ceramics or glass and then raised by 28% (the median by which the solid metals' calculated surface energies exceed their liquids' measured surface tensions), and were 0.76 J/m² too high on average, most of all on nitrides, SiC and diamond, and their differences were worse than predicting none (1.04 against 0.54 J/m²). The dipole is unchecked. Where two metals' barriers were calculated to differ by 0.65 eV or more, the measured difference was typically a third of that, so a ranking of metals is the calculation's, and may not hold in real contacts. The 25 electron barriers that were calculated at 0.6 eV or less, with 1.5 eV or more for holes, were 0.5 eV too low on average. About a fifth of the library was added after this comparison: most of its magnets, ordered alloys and semimetals, every crystal of over 24 atoms, and those with Pr, Nd or a noble gas. Eleven electron barriers with those metals, seven of them Cr's, were then 0.77 eV off, or 0.43 without Cr on BN, which was 2.2 eV too low. Three more were stopped unfinished.", "properties": {"electron barrier": {"bar": "missed, with an error in a change of substrate of 0.63 eV, against a bar of 0.40 and 1.31 for predicting no change", "least_change_taken_as_resolved": "0.65 eV"}, "hole barrier": {"bar": "missed, with an error in a change of substrate of 0.80 eV, against a bar of 0.40 and 1.71 for predicting no change", "least_change_taken_as_resolved": "0.8 eV"}}, "failed": {"a barrier's change between two metals on one substrate": "an error of 0.44 eV, against a bar of 0.40 and 0.38 for predicting no change", "work of separation": "an error in a change of 1.04 J/m², against a bar of 0.45 and 0.54 for predicting no change"}}, "known_limit": "Against measurements of liquid metals on crystals with a gap, this method's works of separation did worse than predicting no change. They are those of ideal, clean faces, and can be many times the measured ones, above all on diamond, SiC and nitrides. Our DFT code often warns that a k-mesh, which is shifted off Γ, lacks the crystal's symmetry. For 107 bulk crystals with that warning, the HSE06 gaps were within 0.1 eV of VASP's. Its effect on the slabs is untested.", "warnings": ["Nothing tests how far the two crystals would react in time, or whether this interface could be grown. Other faces, endings or oxygen contents can give very different values."], "substrate": {"formula": "LaNbO4", "space_group": "C2/c", "lattice_lengths_A": [7.321, 11.467, 5.193], "face": "(010)", "cells_in_the_ending": 1, "outer_planes_before_relaxing": "O₂, La at 0.9 Å, Nb at 1.2 Å, O₂ at 2.0 Å", "on_the_relaxed_bare_face": "each element's outermost atom lies at a depth of 0.0 Å for O, 0.9 Å for La and 1.1 Å for Nb", "hse06_gap_eV": 5.26, "r2scan_rvv10_gap_without_spin_orbit_coupling_eV": 4.21, "spin_orbit_coupling_included": true, "bare_ionisation_energy_eV": 7.89, "bare_electron_affinity_eV": 2.63}, "film": {"formula": "ScAl3", "space_group": "Pm-3m", "lattice_lengths_A": [4.079, 4.079, 4.079], "face": "(100)", "cells_in_the_ending": 1, "outer_planes_before_relaxing": "ScAl, Al₂ at 2.0 Å", "on_the_relaxed_bare_face": "each element's outermost atom lies at a depth of 0.0 Å for Sc and 0.1 Å for Al", "note": "The lattice lengths are the unstrained crystal's, and the bare levels the strained film's.", "bare_work_function_eV": 3.74}, "fit": "7 cells of ScAl₃(100) on 4 of LaNbO₄(010), with [011] along [101], in 115.1 Å² and 276 atoms; the film is strained by +3.9% and −4.9% in the plane and +0.6% along its normal", "values": {"electron_barrier_eV": 0.53, "hole_barrier_eV": 4.73, "work_of_separation_J_per_m2": 1.16, "shortest_distance_across_A": 2.05, "interface_dipole_eV": 0.59}, "standard_errors": {}, "definitions": {"electron_barrier_eV": "The substrate's conduction edge less the Fermi level.", "hole_barrier_eV": "The Fermi level less the substrate's valence edge.", "work_of_separation_J_per_m2": "The energy to part the interface into two relaxed slabs, with the film still strained.", "shortest_distance_across_A": "The shortest distance between an atom of the substrate and one of the film.", "interface_dipole_eV": "How far joining raises the film's levels against the substrate's, from where a common vacuum level puts them."}, "search": ["the learned potential PET-MAD, with D3's dispersion, relaxed 32 placings of 2 pairs of endings, and has a work of separation of 1.17 J/m² for this one", "LaNbO₄ ends, before relaxing and in one cell of its face, in O₂, La at 0.9 Å, Nb at 1.2 Å, O₂ at 2.0 Å", "ScAl₃ ends, before relaxing and in one cell of its face, in ScAl, Al₂ at 2.0 Å"], "other_endings": ["in the same DFT with ScAl₃ ending in Al₂, ScAl at 2.0 Å, which ranks 0.24 J/m² behind: electron barrier 0.58 eV, hole barrier 4.68 eV, dipole +1.21 eV and work of separation 0.96 J/m², with a bare work function of 4.42 eV for ScAl₃ and Al–O nearest across (its joined cell's furthest atom, of O, moved 1.05 Å)"], "bonding": "shortest distance across 2.05 Å (Sc–O, the film's atom first); contacts within 1.17 times their covalent radii and 0.7 Å of both atoms' shortest: Sc–O 7.0 per nm² at 2.05–2.30 Å, Al–La 3.5 per nm² at 3.62–3.77 Å", "structure": {"cell_A": [[0.408, 5.542, 0.0], [-20.77, 0.0, 0.0], [0.0, 0.0, 48.0]], "symbols": "O O La Nb O O O O Nb La O O O O La Nb O O O O Nb La O O O O La Nb O O O O Nb La O O O O La Nb O O O O Nb La O O O O La Nb O O O O Nb La O O O O La Nb O O O O Nb La O O O O La Nb O O O O Nb La O O O O La Nb O O O O Nb La O O O O La Nb O O O O Nb La O O O O La Nb O O O O Nb La O O O O La Nb O O O O Nb La O O O O La Nb O O O O Nb La O O O O La Nb O O O O Nb La O O O O La Nb O O O O Nb La O O O O La Nb O O O O Nb La O O O O La Nb O O O O Nb La O O Al Al Sc Al Al Al Sc Al Al Al Sc Al Al Al Sc Al Al Al Sc Al Al Al Sc Al Al Al Sc Al Al Al Sc Al Al Al Sc Al Al Al Sc Al Al Al Sc Al Al Al Sc Al Al Al Sc Al Al Al Sc Al Al Al Sc Al Al Al Sc Al Al Al Sc Al Al Al Sc Al Al Al Sc Al Al Al Sc Al Al Al Sc Al", "substrate_atoms": 192, "positions_from_the_learned_potential_A": [[-10.31, 4.47, 6.81], [-12.64, 1.09, 6.81], [-14.08, 2.78, 7.69], [-11.69, 0.01, 7.92], [-12.52, 4.28, 8.71], [-10.44, 1.27, 8.71], [-13.11, 1.34, 9.52], [-15.03, 4.21, 9.52], [-14.28, 0.0, 10.28], [-11.48, 2.77, 10.61], [-15.46, 0.82, 11.45], [-12.69, 4.72, 11.45], [-12.9, 1.94, 12.49], [-15.25, 3.6, 12.49], [-11.68, 0.0, 13.36], [-14.08, 2.77, 13.66], [-15.21, 1.46, 14.47], [-12.94, 4.08, 14.47], [-10.34, 4.08, 15.22], [-12.61, 1.46, 15.22], [-11.48, 2.77, 16.03], [-13.87, 5.54, 16.33], [-12.66, 3.6, 17.2], [-10.3, 1.94, 17.2], [-10.1, 4.71, 18.22], [-12.86, 0.83, 18.22], [-14.08, 2.77, 19.09], [-11.68, 0.0, 19.39], [-12.41, 4.23, 20.21], [-10.55, 1.31, 20.21], [-13.15, 1.31, 20.95], [-15.01, 4.23, 20.95], [-13.87, 5.54, 21.77], [-11.48, 2.77, 22.07], [-15.46, 0.83, 22.93], [-12.69, 4.71, 22.93], [-12.89, 1.91, 24.05], [-15.26, 3.57, 24.05], [-11.3, 5.47, 24.81], [-14.08, 2.72, 25.19], [-15.21, 1.39, 26.01], [-12.88, 4.0, 25.99], [-10.13, 3.84, 26.71], [-12.61, 1.33, 26.81], [-11.28, 2.5, 27.53], [-13.78, 5.39, 27.84], [-12.24, 3.64, 28.66], [-10.29, 1.46, 28.73], [-5.12, 4.47, 6.81], [-7.45, 1.09, 6.81], [-8.89, 2.78, 7.69], [-6.49, 0.01, 7.92], [-7.32, 4.28, 8.71], [-5.24, 1.27, 8.71], [-7.92, 1.34, 9.52], [-9.84, 4.21, 9.52], [-9.09, 0.0, 10.28], [-6.29, 2.77, 10.61], [-10.27, 0.82, 11.45], [-7.5, 4.72, 11.45], [-7.71, 1.94, 12.49], [-10.06, 3.6, 12.49], [-6.49, 0.0, 13.36], [-8.88, 2.77, 13.66], [-10.02, 1.46, 14.47], [-7.75, 4.08, 14.47], [-5.15, 4.08, 15.22], [-7.42, 1.46, 15.22], [-6.29, 2.77, 16.03], [-8.68, 5.54, 16.33], [-7.46, 3.6, 17.2], [-5.11, 1.94, 17.2], [-4.91, 4.71, 18.22], [-7.67, 0.83, 18.22], [-8.88, 2.77, 19.09], [-6.49, 0.0, 19.39], [-7.22, 4.23, 20.21], [-5.36, 1.31, 20.21], [-7.95, 1.31, 20.95], [-9.81, 4.23, 20.95], [-8.68, 5.54, 21.77], [-6.29, 2.77, 22.07], [-10.26, 0.83, 22.93], [-7.5, 4.71, 22.93], [-7.74, 1.93, 23.91], [-10.09, 3.54, 24.0], [-6.08, 5.54, 24.68], [-8.92, 2.66, 25.12], [-10.07, 1.32, 25.96], [-7.63, 3.95, 25.86], [-5.07, 4.19, 26.56], [-7.49, 1.35, 26.57], [-6.28, 2.77, 27.13], [-8.52, 5.33, 27.71], [-7.34, 3.45, 28.53], [-5.22, 2.09, 28.53], [0.07, 4.47, 6.81], [-2.26, 1.09, 6.81], [-3.69, 2.78, 7.69], [-1.3, 0.01, 7.92], [-2.13, 4.28, 8.71], [-0.05, 1.27, 8.71], [-2.73, 1.34, 9.52], [-4.65, 4.21, 9.52], [-3.89, 0.0, 10.28], [-1.09, 2.77, 10.61], [-5.08, 0.82, 11.45], [-2.31, 4.72, 11.45], [-2.51, 1.94, 12.49], [-4.87, 3.6, 12.49], [-1.3, 0.0, 13.36], [-3.69, 2.77, 13.66], [-4.82, 1.46, 14.47], [-2.56, 4.08, 14.47], [0.04, 4.08, 15.22], [-2.23, 1.46, 15.22], [-1.09, 2.77, 16.03], [-3.49, 5.54, 16.33], [-2.27, 3.6, 17.2], [0.08, 1.94, 17.2], [0.29, 4.71, 18.22], [-2.48, 0.83, 18.22], [-3.69, 2.77, 19.09], [-1.3, 0.0, 19.39], [-2.02, 4.23, 20.21], [-0.16, 1.31, 20.21], [-2.76, 1.31, 20.95], [-4.62, 4.23, 20.95], [-3.49, 5.54, 21.77], [-1.09, 2.77, 22.07], [-5.07, 0.83, 22.93], [-2.31, 4.71, 22.93], [-2.47, 2.0, 24.0], [-4.83, 3.61, 23.91], [-1.27, 0.07, 24.81], [-3.65, 2.88, 25.13], [-4.93, 1.58, 25.86], [-2.5, 4.21, 25.96], [0.04, 4.19, 26.81], [-2.44, 1.7, 26.72], [-1.29, 3.03, 27.53], [-4.05, 0.21, 27.71], [-2.28, 4.09, 28.73], [-0.32, 1.9, 28.66], [-15.51, 4.47, 6.81], [-17.84, 1.09, 6.81], [-19.27, 2.78, 7.69], [-16.88, 0.01, 7.92], [-17.71, 4.28, 8.71], [-15.63, 1.27, 8.71], [-18.31, 1.34, 9.52], [-20.23, 4.21, 9.52], [-19.47, 0.0, 10.28], [-16.67, 2.77, 10.61], [-20.66, 0.82, 11.45], [-17.88, 4.72, 11.45], [-18.09, 1.94, 12.49], [-20.44, 3.6, 12.49], [-16.88, 0.0, 13.36], [-19.27, 2.77, 13.66], [-20.4, 1.46, 14.47], [-18.13, 4.08, 14.47], [-15.54, 4.08, 15.22], [-17.81, 1.46, 15.22], [-16.67, 2.77, 16.03], [-19.06, 5.54, 16.33], [-17.85, 3.6, 17.2], [-15.5, 1.94, 17.2], [-15.29, 4.71, 18.22], [-18.05, 0.83, 18.22], [-19.27, 2.77, 19.09], [-16.88, 0.0, 19.39], [-17.6, 4.23, 20.21], [-15.74, 1.31, 20.21], [-18.34, 1.31, 20.95], [-20.2, 4.23, 20.95], [-19.06, 5.54, 21.77], [-16.67, 2.77, 22.07], [-20.65, 0.83, 22.93], [-17.89, 4.71, 22.93], [-18.08, 1.97, 24.06], [-20.45, 3.63, 24.05], [-16.47, 5.54, 24.84], [-19.26, 2.82, 25.19], [-20.45, 1.53, 25.99], [-18.14, 4.15, 26.01], [-15.45, 4.0, 26.78], [-17.89, 1.53, 26.78], [-16.66, 2.76, 27.58], [-19.56, 0.13, 27.83], [-17.67, 3.88, 28.69], [-15.65, 1.66, 28.7], [-10.58, 4.75, 41.19], [-13.52, 5.14, 41.18], [-12.15, 3.56, 39.06], [-12.35, 0.78, 39.12], [-10.58, 4.75, 37.03], [-13.52, 5.14, 37.03], [-12.15, 3.6, 35.0], [-12.36, 0.83, 34.99], [-10.67, 4.91, 32.9], [-13.55, 5.22, 32.96], [-12.16, 3.66, 30.74], [-12.56, 0.89, 31.05], [-16.45, 5.54, 41.19], [-19.8, 0.39, 41.18], [-18.03, 4.35, 39.06], [-18.23, 1.58, 39.12], [-16.45, 5.54, 37.03], [-19.8, 0.39, 37.03], [-18.01, 4.32, 35.01], [-18.23, 1.55, 35.0], [-16.46, 5.54, 32.93], [-19.77, 0.31, 32.96], [-17.91, 4.2, 30.77], [-18.29, 1.44, 31.06], [-13.72, 2.37, 41.19], [-16.66, 2.76, 41.18], [-15.29, 1.18, 39.06], [-15.09, 3.95, 39.12], [-13.72, 2.37, 37.03], [-16.66, 2.76, 37.03], [-15.31, 1.21, 35.01], [-15.09, 3.98, 35.0], [-13.76, 2.46, 32.92], [-16.66, 2.77, 32.93], [-15.41, 1.33, 30.77], [-15.03, 4.09, 31.06], [-1.97, 0.79, 41.19], [-4.91, 1.18, 41.18], [-3.13, 5.14, 39.06], [-3.33, 2.37, 39.12], [-1.97, 0.79, 37.03], [-4.9, 1.18, 37.03], [-3.14, 5.06, 34.93], [-3.35, 2.29, 34.94], [-1.88, 0.62, 32.91], [-4.99, 1.05, 32.81], [-2.91, 4.79, 30.79], [-3.3, 2.03, 31.04], [-19.6, 3.16, 41.19], [-1.76, 3.56, 41.18], [-0.4, 1.97, 39.06], [-0.19, 4.74, 39.12], [-19.6, 3.16, 37.03], [-1.76, 3.55, 37.03], [-0.39, 1.93, 35.0], [-0.19, 4.7, 34.99], [-19.56, 3.08, 32.92], [-1.7, 3.41, 32.91], [-0.39, 1.87, 30.74], [0.01, 4.65, 31.05], [-7.84, 1.58, 41.19], [-10.78, 1.97, 41.18], [-9.42, 0.39, 39.06], [-9.21, 3.16, 39.12], [-7.84, 1.58, 37.03], [-10.78, 1.97, 37.03], [-9.4, 0.47, 34.93], [-9.2, 3.23, 34.94], [-7.79, 1.72, 32.76], [-10.85, 2.13, 32.9], [-9.64, 0.75, 30.79], [-9.25, 3.5, 31.04], [-4.7, 3.95, 41.19], [-7.64, 4.35, 41.18], [-6.27, 2.76, 39.06], [-6.07, 5.53, 39.12], [-4.7, 3.95, 37.03], [-7.64, 4.35, 37.03], [-6.27, 2.77, 34.97], [-6.07, 5.53, 34.96], [-4.77, 3.82, 32.75], [-7.56, 4.49, 32.82], [-6.28, 2.77, 30.25], [-6.08, 5.53, 30.78]], "relaxed_positions_A": [[-10.31, 4.47, 6.81], [-12.64, 1.09, 6.81], [-14.08, 2.78, 7.69], [-11.69, 0.01, 7.92], [-12.52, 4.28, 8.71], [-10.44, 1.27, 8.71], [-13.11, 1.34, 9.52], [-15.03, 4.21, 9.52], [-14.28, 0.0, 10.28], [-11.48, 2.77, 10.61], [-15.46, 0.82, 11.45], [-12.69, 4.72, 11.45], [-12.9, 1.94, 12.49], [-15.25, 3.6, 12.49], [-11.68, 0.0, 13.36], [-14.08, 2.77, 13.66], [-15.21, 1.46, 14.47], [-12.94, 4.08, 14.47], [-10.34, 4.08, 15.22], [-12.61, 1.46, 15.22], [-11.48, 2.77, 16.03], [-13.87, 5.54, 16.33], [-12.66, 3.6, 17.2], [-10.3, 1.94, 17.2], [-10.1, 4.71, 18.22], [-12.86, 0.83, 18.22], [-14.08, 2.77, 19.09], [-11.68, 0.0, 19.39], [-12.41, 4.23, 20.21], [-10.55, 1.31, 20.21], [-13.15, 1.31, 20.95], [-15.01, 4.23, 20.95], [-13.87, 5.54, 21.77], [-11.48, 2.77, 22.07], [-15.46, 0.83, 22.93], [-12.69, 4.71, 22.93], [-12.87, 1.9, 24.0], [-15.28, 3.55, 24.1], [-11.34, 5.43, 24.85], [-14.09, 2.63, 25.19], [-14.99, 1.12, 25.87], [-12.85, 3.84, 26.03], [-10.12, 3.8, 26.68], [-12.51, 1.21, 26.84], [-11.25, 2.45, 27.53], [-13.73, 5.25, 27.87], [-12.17, 3.53, 28.72], [-10.21, 1.45, 28.72], [-5.12, 4.47, 6.81], [-7.45, 1.09, 6.81], [-8.89, 2.78, 7.69], [-6.49, 0.01, 7.92], [-7.32, 4.28, 8.71], [-5.24, 1.27, 8.71], [-7.92, 1.34, 9.52], [-9.84, 4.21, 9.52], [-9.09, 0.0, 10.28], [-6.29, 2.77, 10.61], [-10.27, 0.82, 11.45], [-7.5, 4.72, 11.45], [-7.71, 1.94, 12.49], [-10.06, 3.6, 12.49], [-6.49, 0.0, 13.36], [-8.88, 2.77, 13.66], [-10.02, 1.46, 14.47], [-7.75, 4.08, 14.47], [-5.15, 4.08, 15.22], [-7.42, 1.46, 15.22], [-6.29, 2.77, 16.03], [-8.68, 5.54, 16.33], [-7.46, 3.6, 17.2], [-5.11, 1.94, 17.2], [-4.91, 4.71, 18.22], [-7.67, 0.83, 18.22], [-8.88, 2.77, 19.09], [-6.49, 0.0, 19.39], [-7.22, 4.23, 20.21], [-5.36, 1.31, 20.21], [-7.95, 1.31, 20.95], [-9.81, 4.23, 20.95], [-8.68, 5.54, 21.77], [-6.29, 2.77, 22.07], [-10.26, 0.83, 22.93], [-7.5, 4.71, 22.93], [-7.75, 1.91, 23.88], [-10.07, 3.55, 23.96], [-6.08, 5.54, 24.72], [-8.93, 2.65, 25.11], [-10.04, 1.3, 25.91], [-7.62, 3.92, 25.84], [-5.08, 4.2, 26.56], [-7.49, 1.33, 26.56], [-6.28, 2.77, 27.13], [-8.51, 5.29, 27.73], [-7.35, 3.41, 28.54], [-5.22, 2.13, 28.54], [0.07, 4.47, 6.81], [-2.26, 1.09, 6.81], [-3.69, 2.78, 7.69], [-1.3, 0.01, 7.92], [-2.13, 4.28, 8.71], [-0.05, 1.27, 8.71], [-2.73, 1.34, 9.52], [-4.65, 4.21, 9.52], [-3.89, 0.0, 10.28], [-1.09, 2.77, 10.61], [-5.08, 0.82, 11.45], [-2.31, 4.72, 11.45], [-2.51, 1.94, 12.49], [-4.87, 3.6, 12.49], [-1.3, 0.0, 13.36], [-3.69, 2.77, 13.66], [-4.82, 1.46, 14.47], [-2.56, 4.08, 14.47], [0.04, 4.08, 15.22], [-2.23, 1.46, 15.22], [-1.09, 2.77, 16.03], [-3.49, 5.54, 16.33], [-2.27, 3.6, 17.2], [0.08, 1.94, 17.2], [0.29, 4.71, 18.22], [-2.48, 0.83, 18.22], [-3.69, 2.77, 19.09], [-1.3, 0.0, 19.39], [-2.02, 4.23, 20.21], [-0.16, 1.31, 20.21], [-2.76, 1.31, 20.95], [-4.62, 4.23, 20.95], [-3.49, 5.54, 21.77], [-1.09, 2.77, 22.07], [-5.07, 0.83, 22.93], [-2.31, 4.71, 22.93], [-2.5, 1.99, 23.96], [-4.83, 3.63, 23.88], [-1.24, 0.11, 24.85], [-3.64, 2.89, 25.11], [-4.94, 1.62, 25.84], [-2.53, 4.24, 25.91], [-0.05, 4.33, 26.84], [-2.45, 1.73, 26.68], [-1.32, 3.09, 27.53], [-4.06, 0.25, 27.73], [-2.35, 4.09, 28.72], [-0.39, 2.01, 28.72], [-15.51, 4.47, 6.81], [-17.84, 1.09, 6.81], [-19.27, 2.78, 7.69], [-16.88, 0.01, 7.92], [-17.71, 4.28, 8.71], [-15.63, 1.27, 8.71], [-18.31, 1.34, 9.52], [-20.23, 4.21, 9.52], [-19.47, 0.0, 10.28], [-16.67, 2.77, 10.61], [-20.66, 0.82, 11.45], [-17.88, 4.72, 11.45], [-18.09, 1.94, 12.49], [-20.44, 3.6, 12.49], [-16.88, 0.0, 13.36], [-19.27, 2.77, 13.66], [-20.4, 1.46, 14.47], [-18.13, 4.08, 14.47], [-15.54, 4.08, 15.22], [-17.81, 1.46, 15.22], [-16.67, 2.77, 16.03], [-19.06, 5.54, 16.33], [-17.85, 3.6, 17.2], [-15.5, 1.94, 17.2], [-15.29, 4.71, 18.22], [-18.05, 0.83, 18.22], [-19.27, 2.77, 19.09], [-16.88, 0.0, 19.39], [-17.6, 4.23, 20.21], [-15.74, 1.31, 20.21], [-18.34, 1.31, 20.95], [-20.2, 4.23, 20.95], [-19.06, 5.54, 21.77], [-16.67, 2.77, 22.07], [-20.65, 0.83, 22.93], [-17.89, 4.71, 22.93], [-18.06, 1.99, 24.1], [-20.48, 3.64, 24.0], [-16.47, 5.54, 24.94], [-19.25, 2.91, 25.19], [-20.49, 1.69, 26.03], [-18.34, 4.42, 25.87], [-15.48, 3.8, 26.95], [-17.85, 1.73, 26.95], [-16.67, 2.77, 28.04], [-19.61, 0.28, 27.87], [-17.82, 4.15, 28.71], [-15.51, 1.39, 28.71], [-10.59, 4.75, 41.24], [-13.52, 5.14, 41.23], [-12.16, 3.56, 39.11], [-12.36, 0.79, 39.17], [-10.58, 4.75, 37.07], [-13.52, 5.14, 37.08], [-12.16, 3.6, 35.04], [-12.38, 0.83, 35.03], [-10.65, 4.89, 32.94], [-13.56, 5.21, 32.99], [-12.15, 3.65, 30.79], [-12.53, 0.86, 31.08], [-16.46, 5.54, 41.24], [-19.81, 0.39, 41.23], [-18.03, 4.35, 39.11], [-18.24, 1.58, 39.17], [-16.46, 5.54, 37.07], [-19.81, 0.39, 37.08], [-18.01, 4.33, 35.05], [-18.23, 1.57, 35.04], [-16.46, 5.54, 32.94], [-19.77, 0.33, 32.99], [-17.91, 4.22, 30.75], [-18.27, 1.49, 31.02], [-13.73, 2.38, 41.24], [-16.67, 2.77, 41.23], [-15.3, 1.19, 39.11], [-15.09, 3.96, 39.17], [-13.73, 2.38, 37.07], [-16.66, 2.77, 37.08], [-15.32, 1.21, 35.05], [-15.1, 3.97, 35.04], [-13.78, 2.44, 32.95], [-16.66, 2.77, 32.97], [-15.42, 1.32, 30.75], [-15.06, 4.05, 31.02], [-1.98, 0.79, 41.24], [-4.91, 1.19, 41.23], [-3.14, 5.14, 39.11], [-3.34, 2.37, 39.17], [-1.97, 0.79, 37.07], [-4.91, 1.18, 37.08], [-3.14, 5.06, 34.98], [-3.34, 2.3, 34.99], [-1.91, 0.65, 32.94], [-4.96, 1.07, 32.88], [-2.94, 4.82, 30.82], [-3.31, 2.05, 31.05], [-19.6, 3.17, 41.24], [-1.77, 3.56, 41.23], [-0.4, 1.98, 39.11], [-0.2, 4.75, 39.17], [-19.6, 3.17, 37.07], [-1.77, 3.56, 37.08], [-0.4, 1.94, 35.04], [-0.18, 4.71, 35.03], [-19.55, 3.1, 32.94], [-1.71, 3.43, 32.94], [-0.4, 1.89, 30.79], [-0.02, 4.67, 31.08], [-7.85, 1.58, 41.24], [-10.79, 1.98, 41.23], [-9.42, 0.39, 39.11], [-9.22, 3.16, 39.17], [-7.85, 1.58, 37.07], [-10.79, 1.98, 37.08], [-9.41, 0.47, 34.98], [-9.21, 3.24, 34.99], [-7.77, 1.7, 32.81], [-10.85, 2.11, 32.94], [-9.62, 0.72, 30.82], [-9.25, 3.49, 31.05], [-4.71, 3.96, 41.24], [-7.65, 4.35, 41.23], [-6.28, 2.77, 39.11], [-6.08, 5.54, 39.17], [-4.71, 3.96, 37.07], [-7.65, 4.35, 37.08], [-6.28, 2.77, 35.02], [-6.07, 5.54, 35.0], [-4.78, 3.84, 32.81], [-7.6, 4.47, 32.88], [-6.28, 2.77, 30.26], [-6.07, 5.54, 30.85]], "largest_force_eV_per_A": 0.028}, "run_times": ["structure search with the learned potential PET-MAD and D3 (276 atoms): 399 s on 16 vCPUs (Intel Xeon).", "r²SCAN+rVV10 potentials and edges of a bulk crystal in our DFT code (12 atoms): 7 s on 16 vCPUs (AMD EPYC).", "HSE06 band edges of a bulk crystal in our DFT code (12 atoms): 18 s on 16 vCPUs (Intel Xeon).", "r²SCAN+rVV10 relaxation of a slab in our DFT code, 5 runs (84 to 276 atoms): 62 to 3,035 s each on 16 vCPUs (AMD EPYC, Intel Xeon).", "r²SCAN+rVV10 single point of a slab in our DFT code, 2 runs (276 atoms): 360 to 673 s each on 60 vCPUs (Intel Xeon).", "r²SCAN+rVV10 single point of a slab in our DFT code, 3 runs (84 to 192 atoms): 50 to 324 s each on 16 vCPUs (AMD EPYC, Intel Xeon)."]}